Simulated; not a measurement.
{"formula": "Zr6Pd16Al7", "space_group": "Fm-3m", "property": "plasma frequency and Fermi velocity", "method": {"name": "r²SCAN", "program": "The DFT code and BoltzTraP2 26.3.1", "known_error": "In our tests on 28 metals, its plasma frequencies missed the measured ones by 13% in the median and were mostly too high, most of all in the magnets Fe and FeSn, at 1.7 and 2.6 times the measured."}, "notes": ["BoltzTraP2 interpolated the bands from 286 irreducible k-points. The sums over the Fermi surface are at 300 K, without spin–orbit coupling. The plasma frequency is Drude's, unscreened. All electrons are taken to have one mean free path λ, which isn't calculated. Correlations that make electrons heavier are left out."], "values": {"plasma_frequency_eV": 2.81, "rms_fermi_velocity_1e5_m_per_s": 3.09, "resistivity_times_mean_free_path_1e-16_ohm_m2": 20.6}, "structure": {"cell": {"a": 12.32}, "sites": [["Zr", "24e", 0.2966, 0, 0], ["Pd", "32f", 0.1176, 0.1176, 0.1176], ["Pd", "32f", 0.3377, 0.3377, 0.3377], ["Al", "4a", 0, 0, 0], ["Al", "24d", 0, 0.25, 0.25]], "relaxed_in": "r²SCAN", "starting_structure": "a guess, made by putting other elements into another crystal's structure, and relaxing or resizing it with learned potentials"}, "ground_state": {"method": "r²SCAN", "program": "dft", "energy_above_hull_meV_per_atom": 0, "magnetic_order": "none"}, "notes_on_the_results": {"notes": ["On their own k-mesh, these sums have 0.51 states per eV and atom at the Fermi level."]}, "run_times": {"this_property": ["r²SCAN single point with band energies, 9 runs (29 atoms, 5×5×5 k-mesh): from 15 s (bands at 22 k-points) to 2.5 min (bands at 286 k-points) on 16 vCPUs, summing to 9.3 min.", "BoltzTraP2, band interpolation and Boltzmann transport, 5 runs (29 atoms, 10 bands): from 3 s (16 irreducible k-points) to 6 s (286 irreducible k-points) on 4 vCPUs (Intel Xeon), summing to 18 s.", "Together these used 2.5 vCPU-hours."]}}